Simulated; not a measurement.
{"formula": "Na2Al2Se3", "space_group": "C2/m", "property": "orbital make-up of the electronic states", "method": {"name": "r²SCAN, with Löwdin's projections of the states", "program": "our DFT code", "known_error": "In our tests on 61 crystals, our DFT code and VASP agreed within 0.05 eV on a centre and 1 point on a share nine times in ten, but another choice of orbitals often changes a share by 10 to 60% of itself, and typically moves a centre by 0.1 eV, or by 0.3 for an early metal's d and 0.7 for a metal's p."}, "notes": ["Our DFT code projects the states on free atoms' orbitals, made orthogonal by Löwdin's method, and our own script averages over energy, so counts and shares are approximate.", "A shell's centre is the mean energy of the middle 80% of its filled states, over all its element's atoms, and its marks are the means around their 10% and 90% points. Its count includes its share of the bonds, so a formally empty shell has one too.", "Energies are from the valence-band top, and states are counted down to −17 eV. A shell may have gaps between its marks, so its centre is a mean and needn't be a level. Weight in a distant band can pull a mark far out, and the centre too.", "The shares of the highest filled and the lowest empty state are means over any states that are degenerate with them. Those within 0.3 eV can differ, since a flatter band nearby can outweigh that state.", "The rest of the states lies in shells that aren't named, such as most elements' outer s, or in no orbital, as between the atoms. Most metals' empty p shells aren't projected on, so their neighbours' counts and shares take in part of that weight.", "These states are calculated without spin–orbit coupling, which would split Se 4p.", "The remaining notes are on the crystal's structure and ground state.", "The gap in r²SCAN is typically 20 to 30% too narrow, by our tests."], "values": {"filled_shells": {"Al 3p": {"electrons_per_atom": 1.8, "centre_eV": null, "lower_mark_eV": null, "upper_mark_eV": -0.8}, "Se 4p": {"electrons_per_atom": 4.9, "centre_eV": -2.79, "lower_mark_eV": -5.1, "upper_mark_eV": -1.3}}, "shares_within_0.3_eV_of_the_valence_band_top_percent": {"Se 4p": 58, "Al 3p": 24, "the rest": 18}, "shares_within_0.3_eV_of_the_conduction_band_bottom_percent": {"Al 3p": 59, "Se 4p": 13, "the rest": 28}, "shares_of_the_highest_filled_state_percent": {"Se 4p": 63, "Al 3p": 18, "the rest": 19}, "shares_of_the_lowest_empty_state_percent": {"Al 3p": 62, "Se 4p": 12, "the rest": 26}}, "structure": {"cell": {"a": 6.84, "b": 11.843, "c": 8.715, "beta": 105.11}, "sites": [["Na", "2a", 0, 0, 0], ["Na", "2d", 0, 0.5, 0.5], ["Na", "4g", 0, 0.3388, 0], ["Al", "8j", 0.0498, 0.1673, 0.6506], ["Se", "4i", 0.2453, 0, 0.764], ["Se", "8j", 0.2397, 0.1715, 0.2338]], "relaxed_in": "r²SCAN", "starting_structure": "a guess, made by putting other elements into another crystal's structure, and relaxing or resizing it with learned potentials"}, "ground_state": {"method": "r²SCAN", "program": "our DFT code", "energy_above_hull_meV_per_atom": 15, "magnetic_order": "none"}, "notes_on_the_results": {"notes": ["Part of Al 3p lies far down, among the s bands, which pull its lower mark down to −13.1 eV, and can pull its centre too, which comes out at −4.62 eV, so neither is given as a value."]}, "run_times": {"this_property": ["Our DFT code, r²SCAN single point with density of states (14 atoms, 75 k-points, 700-point k-mesh for the density of states): 37 s on 16 vCPUs (Intel Xeon)."]}}